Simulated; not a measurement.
{"subject": "Segregation of Si to the Σ3 (111)[1-10] symmetric tilt boundary of Ir (fcc)", "series": ["Guests at the Σ3 (111)[1-10] symmetric tilt boundary of Ir (fcc), in which the guest changes", "Si at the grain boundaries of Ir (fcc), in which the boundary changes", "Si at the Σ3 (111)[1-10] symmetric tilt boundary of fcc metals, in which the host changes"], "method": "Plane-wave PAW r²SCAN in our DFT code, at a cutoff of 570 eV, with no spin–orbit coupling, zero-point energy or entropy. The periodic cell has 144 sites and one guest for every 0.77 nm² of the boundary, 9.4 Å from its images. Its size is fixed, and its second boundary, whose atoms are held, is 13.3 Å away. The learned potential PET-MAD proposed forms at the boundary from 33 starts. r²SCAN relaxed 3 of those forms, mostly the likeliest to be lowest. The perfect crystal, in a cell of 108 sites, was searched likewise. The starts had the guest both on sites and in holes, and an atom that it replaces goes to the perfect crystal. A guest beside a vacancy wasn't tried, and a large one may lie lower there. Relaxations ran to 0.015 eV/Å, looser than the program's default, on 6 k-points with a Gaussian smearing of 0.25 eV. Each energy is a single point on 30 k-points, at a smearing of 0.15 eV, with a search for lower electronic states, extrapolated to no smearing. In those the program solves a few k-points and interpolates to the rest, which isn't its default, and the search's trials take a coarser mesh. The other cells' meshes are about as dense. The other methods are such single points on r²SCAN's lowest structures, scaled to their own volume of Ir: PBEsol (330 eV, lengths × 0.9959) and RPBE (330 eV, lengths × 1.011). Neighbours are an element's atoms up to 1.25 times as far as its nearest. A segregation energy is a form's energy less that of the guest's lowest form in the perfect crystal, so a negative one means that the boundary binds it. Whether the guest would dissolve or precipitate isn't tested.", "known_errors": "In our tests on 14 cases in metals, twice the area moved the lowest segregation energy by 0.04 eV on average (6% of the mean size, and at most 0.20 eV), and the change in the work of separation by 0.05 eV on average (5% of the mean size, and at most 0.39 eV). Harder searches on other potentials found a form over 0.05 eV lower, in the bulk or at the boundary, in none of 40 random cases, and on the faces in 1 of 40.", "lab_check": "This sort missed its lab check, of segregation energies in metals. Differences between guests' enthalpies in one metal were off by 0.43 eV, or 139% of their measured size. The median of three of our higher-energy boundaries stood for a polycrystal. Ours is the lowest site's energy at 0 K, while a measurement is made hot, and averages over many sites.", "clean_boundary": {"method": "r²SCAN", "crystal": "fcc", "sigma": 3, "disorientation_deg": 60.0, "excess_volume_A": 0.0, "work_of_separation_J_m2": 4.87, "roomiest_hole_radius_A": 1.93, "roomiest_hole_radius_in_the_bulk_A": 1.92, "repeat_in_coincidence_cells": 1, "found_by": "A search of 3,887 trials on interatomic potentials, ranked by the learned PET-MAD, varied the grains' slide, the boundary's number of atoms and its repeat, at the crystal's composition. r²SCAN relaxed the lowest candidates, and this is the lowest of those that ended soundly, or the simplest that ties with it."}, "in_the_perfect_crystal": [{"form": "in place of Ir", "r²SCAN": {"site_without_the_guest": {"neighbours": "12 Ir at a mean 2.72 Å", "Voronoi_volume_A3": 14.2}, "guest_to_neighbours_A": {"Ir": [2.7, 2.7, 2.7, 2.7, 2.7, 2.7, 2.7, 2.7, 2.7, 2.7, 2.7, 2.7]}, "guest_Voronoi_volume_A3": 13.9, "largest_move_of_the_host_A": 0.02, "guest_Bader_charge_e": 1.0}}], "at_the_boundary": [{"form": "in place of Ir, 2.2 Å from the plane", "such_places_per_nm2": 31.24, "r²SCAN": {"site_without_the_guest": {"neighbours": "12 Ir at a mean 2.72 Å", "Voronoi_volume_A3": 14.2}, "guest_to_neighbours_A": {"Ir": [2.67, 2.67, 2.67, 2.69, 2.69, 2.69, 2.69, 2.69, 2.69, 2.72, 2.72, 2.73]}, "guest_Voronoi_volume_A3": 13.8, "largest_move_of_the_host_A": 0.03, "guest_Bader_charge_e": 1.03, "segregation_energy_eV": -0.13}}, {"form": "in place of Ir, on the plane", "such_places_per_nm2": 15.62, "r²SCAN": {"site_without_the_guest": {"neighbours": "12 Ir at a mean 2.73 Å", "Voronoi_volume_A3": 14.3}, "guest_to_neighbours_A": {"Ir": [2.69, 2.69, 2.69, 2.69, 2.7, 2.7, 2.7, 2.7, 2.7, 2.7, 2.7, 2.7]}, "guest_Voronoi_volume_A3": 13.9, "largest_move_of_the_host_A": 0.03, "guest_Bader_charge_e": 0.98, "segregation_energy_eV": -0.12}}], "lowest_form": {"segregation_energy_eV": {"r²SCAN": -0.13, "PBEsol": -0.12, "RPBE": -0.12}, "agreement": "The methods agree on the sign. In r²SCAN, PBEsol and RPBE the boundary binds the guest. They span 0.01 eV, or 8% of the largest.", "second_code": "On the same structures and the relaxations' k-points, VASP's r²SCAN differs from our DFT code's by +0.000 eV, or 0.0% of the value."}, "cohesion": {"method": "The cell is parted at the weakest cut that was found for the clean boundary (others may be as weak) by 13 Å of vacuum, with a dipole correction, and relaxed. The change in the work of separation is the guest's energy on the faces less that in its lowest form at the boundary (Rice and Wang's measure), so a positive one strengthens it and a negative one embrittles it. This is ideal brittle parting, with no plasticity, and it matters only as far as the guest gathers there. r²SCAN relaxed 3 of the potential's forms on the faces.", "lab_check": "This sort passed its lab check, of the sign of a guest's effect on cohesion in metals. Most of those measurements are loose, and the size of the change is unchecked.", "with_the_guest_in_its_lowest_form_on_or_just_under_either_face": {"form": "added, 1.7 Å beyond the outermost plane of a face", "r²SCAN": {"guest_to_neighbours_A": {"Ir": [2.34, 2.34, 2.34]}, "largest_move_of_the_host_A": 0.11, "guest_Bader_charge_e": 1.13, "change_in_work_function_eV": -0.22, "segregation_energy_eV": -0.93}, "change_in_work_of_separation_eV_per_guest": {"r²SCAN": -0.8, "PBEsol": -0.7, "RPBE": -0.75}, "at_this_coverage": {"r²SCAN": {"J_m2": -0.17, "percent_of_the_clean_work": -3.4}}, "agreement": "The methods agree on the sign. In r²SCAN, PBEsol and RPBE it lowers the work of separation of the boundary. They span 0.10 eV, or 13% of the largest."}, "with_the_guest_left_where_that_cut_finds_it": {"form": "in place of Ir, in the outermost plane of a face", "r²SCAN": {"site_without_the_guest": {"neighbours": "9 Ir at a mean 2.70 Å"}, "guest_to_neighbours_A": {"Ir": [2.61, 2.61, 2.61, 2.71, 2.71, 2.71, 2.71, 2.71, 2.71]}, "largest_move_of_the_host_A": 0.03, "guest_Bader_charge_e": 0.75, "change_in_work_function_eV": -0.07, "segregation_energy_eV": -0.73}, "change_in_work_of_separation_eV_per_guest": {"r²SCAN": -0.6, "PBEsol": -0.64, "RPBE": -0.55}, "at_this_coverage": {"r²SCAN": {"J_m2": -0.13, "percent_of_the_clean_work": -2.6}}, "agreement": "The methods agree on the sign. In r²SCAN, PBEsol and RPBE it lowers the work of this parting, which isn't the easiest. They span 0.09 eV, or 14% of the largest."}}, "structure": {"about": "The lowest form at the boundary, relaxed in r²SCAN, in Å, from the guest outwards. The boundary is normal to z.", "cell": [[8.156, -4.709, 0.0], [8.156, 4.709, 0.0], [0.0, 0.0, 26.646]], "atoms": "Si 0.00 0.00 0.00; Ir 1.35 -0.78 2.17; Ir 0.00 1.56 2.17; Ir -1.35 -0.78 2.17; Ir 2.69 0.00 -0.04; Ir -1.34 2.33 -0.04; Ir 1.34 -2.33 -0.04; Ir -2.69 0.00 -0.04; Ir 1.34 2.33 -0.04; Ir -1.34 -2.33 -0.04; Ir -1.35 0.78 -2.23; Ir 1.35 0.78 -2.24; Ir 0.00 -1.56 -2.24; Ir -2.72 1.57 2.19; Ir 2.72 1.57 2.19; Ir 0.00 -3.14 2.19; Ir 0.00 3.14 -2.24; Ir 2.72 -1.57 -2.24; Ir -2.72 -1.57 -2.24; Ir 0.00 0.00 4.40; Ir 1.36 3.92 2.19; Ir -1.36 3.92 2.19; Ir -4.08 -0.79 2.19; Ir 4.08 -0.79 2.19; Ir -2.72 -3.14 2.19; Ir 2.72 -3.14 2.19; Ir 4.08 2.35 -0.04; Ir -4.08 2.35 -0.04; Ir 2.72 3.14 -2.24; Ir 4.08 0.79 -2.24; Ir -4.08 0.79 -2.24; Ir 0.00 1.57 -4.47; Ir 1.36 -0.78 -4.47; Ir -1.36 -0.78 -4.47; Ir 2.72 0.00 4.42; Ir 1.36 2.35 4.42; Ir 1.36 -2.36 4.42; Ir -1.36 2.35 4.42; Ir -2.72 0.00 4.42; Ir -1.36 -2.36 4.42; Ir 5.44 0.00 -0.04; Ir -5.44 0.00 -0.04; Ir 2.72 1.57 -4.47; Ir -2.72 1.57 -4.47; Ir 0.00 -3.14 -4.47; Ir 5.43 -1.57 -2.24; Ir 4.07 -0.78 -4.47; Ir 2.71 -3.14 -4.47; Ir 1.36 3.92 -4.47; Ir -1.36 3.92 -4.47; Ir -4.08 -0.78 -4.47; Ir -2.71 -3.14 -4.47; Ir 0.00 4.71 4.42; Ir 4.08 -2.35 4.42; Ir -4.08 -2.35 4.42; Ir 0.00 0.00 -6.69; Ir 1.36 0.78 6.62; Ir 0.00 -1.57 6.62; Ir -1.36 0.78 6.62; Ir 5.44 0.00 4.42; Ir -5.44 0.00 4.42; Ir 6.80 0.78 -2.24; Ir -6.80 0.78 -2.24; Ir 2.72 0.00 -6.70; Ir 1.36 -2.35 -6.70; Ir 1.36 2.36 -6.70; Ir -1.36 2.36 -6.69; Ir -1.36 -2.35 -6.70; Ir -2.72 0.00 -6.69; Ir 2.72 -1.57 6.63; Ir 0.00 3.14 6.63; Ir -2.72 -1.57 6.63; Ir 4.08 0.78 6.62; Ir 1.36 -3.92 6.62; Ir 2.72 3.14 6.63; Ir -1.36 -3.92 6.63; Ir -2.72 3.14 6.63; Ir -4.08 0.78 6.63; Ir 8.16 0.00 -0.04; Ir 4.07 2.35 -6.68; Ir 0.00 -4.70 -6.68; Ir -4.08 2.35 -6.68; Ir 5.44 0.00 -6.69; Ir -5.44 0.00 -6.69; Ir 0.00 1.57 8.85; Ir 1.36 -0.79 8.85; Ir -1.36 -0.78 8.85; Ir 1.36 0.78 -8.90; Ir -1.36 0.78 -8.90; Ir 0.00 -1.57 -8.90; Ir 2.72 1.57 8.85; Ir -2.72 1.57 8.85; Ir 0.00 -3.14 8.85; Ir 2.72 -1.57 -8.90; Ir 0.00 3.14 -8.90; Ir -2.72 -1.57 -8.90; Ir 4.08 -0.79 8.85; Ir -4.08 -0.79 8.85; Ir 4.08 0.79 -8.90; Ir 2.72 3.14 -8.90; Ir 1.36 -3.92 -8.90; Ir -4.08 0.79 -8.90; Ir 5.44 1.57 8.85; Ir -5.44 1.57 8.85; Ir 5.44 -1.57 -8.90; Ir 0.00 0.00 11.07; Ir 6.80 -0.78 8.85; Ir -6.80 -0.78 8.85; Ir 6.80 0.78 -8.90; Ir 1.36 -0.78 -11.13; Ir 0.00 1.57 -11.13; Ir -1.36 -0.78 -11.13; Ir 2.72 0.00 11.07; Ir 1.36 -2.35 11.07; Ir 1.36 2.35 11.07; Ir -1.36 2.35 11.07; Ir -1.36 -2.35 11.07; Ir -2.72 0.00 11.07; Ir 2.72 1.57 -11.13; Ir 0.00 -3.14 -11.13; Ir -2.72 1.57 -11.13; Ir 4.08 -0.78 -11.13; Ir 2.72 -3.14 -11.13; Ir 1.36 3.92 -11.13; Ir -4.08 -0.78 -11.13; Ir 4.08 -2.35 11.07; Ir 4.08 2.35 11.07; Ir 5.44 0.00 11.07; Ir -5.44 0.00 11.07; Ir 5.44 1.57 -11.13; Ir 6.79 -0.78 -11.13; Ir 1.36 0.79 13.28; Ir 0.00 -1.57 13.28; Ir -1.36 0.79 13.28; Ir 2.72 -1.57 13.28; Ir 0.00 3.14 13.28; Ir -2.72 -1.57 13.28; Ir 8.15 0.00 11.07; Ir 4.08 0.79 13.28; Ir 1.36 -3.92 13.28; Ir 2.72 3.14 13.28; Ir -4.08 0.79 13.28; Ir 5.43 -1.57 13.28; Ir 6.79 0.79 13.28"}, "run_times": ["relaxations with the learned potential PET-MAD, which propose the guest's sites, 3 runs (108 to 144 atoms): 82 to 138 s each on 16 vCPUs (AMD EPYC, Intel Xeon).", "r²SCAN relaxation in our DFT code, 3 runs (108 to 109 atoms): 135 to 158 s each on 8 vCPUs (AMD EPYC).", "r²SCAN single point, with a search for lower electronic states, in our DFT code, 5 runs (108 to 144 atoms): 302 to 5,025 s each on 16 vCPUs (AMD EPYC, Intel Xeon).", "PBEsol stresses of the perfect crystal, for its lattice, in our DFT code (1 atoms): 5 s on 16 vCPUs (AMD EPYC).", "PBEsol single point, with a search for lower electronic states, in our DFT code, 2 runs (108 atoms): 121 to 139 s each on 8 vCPUs (AMD EPYC).", "RPBE stresses of the perfect crystal, for its lattice, in our DFT code (1 atoms): 5 s on 16 vCPUs (AMD EPYC).", "RPBE single point, with a search for lower electronic states, in our DFT code, 2 runs (108 atoms): 145 to 169 s each on 8 vCPUs (AMD EPYC).", "r²SCAN relaxation in our DFT code, 10 runs (144 to 145 atoms): 202 to 1,033 s each on 16 vCPUs (AMD EPYC, AMD EPYC 9755, Intel Xeon).", "PBEsol single point, with a search for lower electronic states, in our DFT code, 3 runs (144 to 145 atoms): 615 to 1,081 s each on 16 vCPUs (AMD EPYC, Intel Xeon).", "PBEsol single point, with a search for lower electronic states, in our DFT code, 2 runs (144 atoms): 25 to 39 s each on one H200.", "RPBE single point, with a search for lower electronic states, in our DFT code, 3 runs (144 to 145 atoms): 748 to 949 s each on 16 vCPUs (Intel Xeon).", "RPBE single point, with a search for lower electronic states, in our DFT code, 2 runs (144 atoms): 25 to 37 s each on one H200.", "r²SCAN single point, with a search for lower electronic states, in our DFT code (144 atoms): 113 s on one H200.", "r²SCAN single point, with a search for lower electronic states, in our DFT code, in which at least one calculation stopped for want of memory, 3 runs: 124 to 317 s each on 16 vCPUs (AMD EPYC, AMD EPYC 9755, Intel Xeon).", "r²SCAN single point, with a search for lower electronic states, in our DFT code, 3 runs (144 to 145 atoms): 2,746 to 3,343 s each on 32 vCPUs (AMD EPYC 9755, Intel Xeon)."]}